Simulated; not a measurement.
{"material": "P4/nmm LaCuOS(102) on I-4 ZnAl₂Te₄(100)", "family": "junctions of semiconductors and insulators", "design": {"substrate": "ZnAl2Te4", "film": "LaCuOS", "fit": 1}, "method": "One abrupt interface between two stoichiometric slabs in vacuum, at 0 K, with the film strained to the substrate. Indices are on the axes of each space group's standard setting. Each crystal was relaxed beforehand in r²SCAN+rVV10 in VASP. The learned potential PET-MAD ranked its faces and endings, and with D3 chose the arrangement, and but for magnetic metals and some other magnets set the film's thinning and inner displacements and each slab's far face, which DFT holds as they are. r²SCAN+rVV10 in our DFT code (PAW, 480 eV, dipole correction) relaxed up to 6 Å on each side of the interface, and the same atoms of each slab alone, for up to three pairs of endings. The values are those of the pair with the highest work of separation less the cost of its two cuts, which is the potential's less what the bare slabs gain in DFT. Band edges are those of the unstrained bulk crystals in HSE06, plus any spin–orbit shift from r²SCAN in VASP, lined up by the atoms' potentials in each slab's middle, and followed to the interface along any field there.", "check_against_measurements": {"summary": "The valence offsets were compared with published measurements on 103 pairs, whatever face was measured, and the conduction offsets on 40, many of them derived from measured gaps. They were 0.91 and 0.93 eV off (root mean square). Half of the valence offsets were within 0.38 eV, but 19 missed by over 1 eV, and the worst by 3.9 eV. Sorted afterwards, those with a face that is said to be made neutral by a partly filled plane, or with a warning of a field, did no better than predicting no change, and those with a gap of over 6 eV were about 1.2 eV off. The work and the dipole are unchecked. About a fifth of the library was added after this comparison: most of its magnets, ordered alloys and semimetals, every crystal of over 24 atoms, and those with Pr, Nd or a noble gas.", "properties": {"valence offset": {"bar": "missed, with a mean error in a change of 0.92 eV, against a bar of 0.35 and 1.76 for predicting no change", "least_change_taken_as_resolved": "0.95 eV"}, "conduction offset": {"bar": "missed, with a mean error in a change of 0.70 eV, against a bar of 0.35 and 1.42 for predicting no change", "least_change_taken_as_resolved": "0.95 eV"}}}, "known_limit": "Our DFT code often warns that a k-mesh, which is shifted off Γ, lacks the crystal's symmetry. For 107 bulk crystals with that warning, the HSE06 gaps were within 0.1 eV of VASP's. Its effect on the slabs is untested.", "warnings": ["Nothing tests how far the two crystals would react in time, or whether this interface could be grown. Other faces, endings or oxygen contents can give very different values."], "caution": "Some of these results are doubtful; see the notes after them.", "substrate": {"formula": "ZnAl2Te4", "space_group": "I-4", "lattice_lengths_A": [6.006, 6.006, 11.836], "face": "(100)", "cells_in_the_ending": 1, "outer_planes_before_relaxing": "Te₂, ZnAl₂ at 1.6 Å (the cut goes through a plane of Te₄, and leaves it partly filled, with Te₂)", "on_the_relaxed_bare_face": "each element's outermost atom lies at a depth of 0.0 Å for Te, 1.5 Å for Al and 2.0 Å for Zn", "hse06_gap_eV": 2.2, "r2scan_rvv10_gap_without_spin_orbit_coupling_eV": 2.06, "spin_orbit_coupling_included": true, "bare_ionisation_energy_eV": 6.1, "bare_electron_affinity_eV": 3.9}, "film": {"formula": "LaCuOS", "space_group": "P4/nmm", "lattice_lengths_A": [3.965, 3.965, 8.464], "face": "(102)", "cells_in_the_ending": 1, "outer_planes_before_relaxing": "CuO, LaS at 0.6 Å, LaS at 0.9 Å, CuO at 1.4 Å", "on_the_relaxed_bare_face": "each element's outermost atom lies at a depth of 0.0 Å for O, 0.6 Å for Cu, 0.6 Å for S and 0.7 Å for La", "note": "The lattice lengths are the unstrained crystal's, and the bare levels the strained film's.", "hse06_gap_eV": 2.86, "r2scan_rvv10_gap_without_spin_orbit_coupling_eV": 1.91, "spin_orbit_coupling_included": true, "bare_ionisation_energy_eV": 4.6, "bare_electron_affinity_eV": 1.74}, "fit": "3 cells of LaCuOS(102) on 2 of ZnAl₂Te₄(100), with [20-1] along [001], in 142.2 Å² and 252 atoms; the film is strained by +2.1% and +1.0% in the plane and −1.0% along its normal", "values": {"valence_offset_eV": 1.32, "conduction_offset_eV": 1.98, "work_of_separation_J_per_m2": 0.28, "shortest_distance_across_A": 2.79, "interface_dipole_eV": -0.18, "alignment": "staggered (type II), with the lower conduction edge in ZnAl₂Te₄ and the higher valence edge in LaCuOS"}, "standard_errors": {}, "definitions": {"valence_offset_eV": "The film's valence edge less the substrate's.", "conduction_offset_eV": "The film's conduction edge less the substrate's.", "work_of_separation_J_per_m2": "The energy to part the interface into two relaxed slabs, with the film still strained.", "shortest_distance_across_A": "The shortest distance between an atom of the substrate and one of the film.", "interface_dipole_eV": "How far joining raises the film's levels against the substrate's, from where a common vacuum level puts them."}, "search": ["the learned potential PET-MAD, with D3's dispersion, relaxed 32 placings, and has a work of separation of 0.36 J/m² for this one", "ZnAl₂Te₄ ends, before relaxing and in one cell of its face, in Te₂, ZnAl₂ at 1.6 Å (the cut goes through a plane of Te₄, and leaves it partly filled, with Te₂)", "LaCuOS ends, before relaxing and in one cell of its face, in CuO, LaS at 0.6 Å, LaS at 0.9 Å, CuO at 1.4 Å"], "other_endings": [], "bonding": "shortest distance across 2.79 Å (Cu–Te, the film's atom first); contacts within 1.17 times their covalent radii and 0.7 Å of both atoms' shortest: Cu–Te 0.7 per nm² at 2.79 Å, La–Te 2.1 per nm² at 3.33–3.79 Å", "structure": {"cell_A": [[0.0, 11.836, 0.0], [-12.012, 0.0, 0.0], [0.0, 0.0, 53.76]], "symbols": "Te Te Zn Al Al Te Te Te Te Zn Al Al Te Te Te Te Zn Al Al Te Te Te Te Zn Al Al Te Te Te Te Zn Al Al Te Te Te Te Zn Al Al Te Te Te Te Zn Al Al Te Te Te Te Zn Al Al Te Te Te Te Zn Al Al Te Te Te Te Zn Al Al Te Te Te Te Zn Al Al Te Te Te Te Zn Al Al Te Te Cu O S La La S Cu O Cu O S La La S Cu O Cu O S La La S Cu O Cu O S La La S Cu O Cu O S La La S Cu O Cu O S La La S Cu O Cu O S La La S Cu O Cu O S La La S Cu O Cu O S La La S Cu O Cu O S La La S Cu O Cu O S La La S Cu O Cu O S La La S Cu O Cu O S La La S Cu O Cu O S La La S Cu O Cu O S La La S Cu O Cu O S La La S Cu O Cu O S La La S Cu O Cu O S La La S Cu O Cu O S La La S Cu O Cu O S La La S Cu O Cu O S La La S Cu O", "substrate_atoms": 84, "positions_from_the_learned_potential_A": [[-1.45, 7.34, 7.19], [-4.56, 10.41, 7.27], [-2.6, 6.43, 9.21], [-3.41, 11.36, 9.28], [-6.04, 8.82, 8.69], [-4.58, 1.6, 10.29], [-1.42, 4.35, 10.32], [-1.49, 10.21, 10.51], [-4.52, 7.56, 10.52], [-6.01, 0.03, 11.93], [-6.0, 5.9, 11.92], [-2.99, 2.97, 11.92], [-1.57, 7.49, 13.33], [-4.42, 10.27, 13.35], [-4.59, 4.35, 13.49], [-1.43, 1.57, 13.51], [-3.0, 5.92, 14.92], [-3.0, 0.0, 14.92], [-6.01, 8.88, 14.92], [-4.57, 1.57, 16.33], [-1.41, 4.35, 16.36], [-1.59, 10.27, 16.49], [-4.44, 7.49, 16.51], [-6.01, 0.0, 17.92], [-6.01, 5.92, 17.92], [-3.0, 2.96, 17.92], [-1.57, 7.49, 19.34], [-4.42, 10.27, 19.36], [-4.59, 4.35, 19.49], [-1.43, 1.57, 19.51], [-3.03, 5.96, 20.89], [-2.99, 11.81, 20.9], [-6.0, 8.87, 20.91], [-4.42, 1.6, 22.42], [-1.5, 4.31, 22.31], [-1.62, 10.21, 22.52], [-4.43, 7.52, 22.58], [-6.39, 0.41, 23.55], [-5.6, 5.43, 23.54], [-2.91, 2.98, 24.14], [-4.49, 4.44, 25.57], [-1.34, 1.49, 25.6], [-7.46, 7.34, 7.19], [-10.57, 10.41, 7.27], [-8.61, 6.43, 9.21], [-9.42, 11.36, 9.28], [-0.04, 8.82, 8.69], [-10.58, 1.6, 10.29], [-7.42, 4.35, 10.32], [-7.5, 10.21, 10.51], [-10.53, 7.56, 10.52], [-0.0, 0.03, 11.93], [-12.01, 5.9, 11.92], [-9.0, 2.97, 11.92], [-7.58, 7.49, 13.33], [-10.42, 10.27, 13.35], [-10.6, 4.35, 13.49], [-7.44, 1.57, 13.51], [-9.01, 5.92, 14.92], [-9.01, 0.0, 14.92], [0.0, 8.88, 14.92], [-10.58, 1.57, 16.33], [-7.42, 4.35, 16.36], [-7.6, 10.27, 16.49], [-10.44, 7.49, 16.51], [0.0, 0.0, 17.92], [0.0, 5.92, 17.92], [-9.01, 2.96, 17.92], [-7.58, 7.49, 19.34], [-10.42, 10.27, 19.36], [-10.6, 4.35, 19.49], [-7.44, 1.57, 19.51], [-9.03, 5.97, 20.88], [-9.0, 11.82, 20.9], [-0.0, 8.88, 20.9], [-10.52, 1.64, 22.27], [-7.53, 4.31, 22.32], [-7.62, 10.22, 22.51], [-10.43, 7.55, 22.57], [-0.33, 0.36, 23.55], [-11.67, 5.53, 23.56], [-9.09, 3.02, 24.06], [-10.42, 4.65, 25.57], [-7.8, 1.32, 25.47], [-9.04, 10.48, 46.03], [-9.04, 4.77, 46.57], [-9.04, 8.17, 46.02], [-9.04, 2.53, 45.94], [-11.05, 5.7, 45.8], [-11.04, 11.65, 45.75], [-11.04, 9.09, 45.07], [-11.04, 3.4, 45.17], [-9.04, 7.88, 43.68], [-9.04, 2.06, 43.71], [-9.03, 5.52, 43.2], [-9.04, 11.56, 43.14], [-11.05, 2.96, 42.81], [-11.04, 8.93, 42.73], [-11.04, 6.58, 42.32], [-11.04, 0.67, 42.29], [-9.04, 5.17, 40.85], [-9.04, 11.11, 40.86], [-9.04, 2.81, 40.34], [-9.04, 8.81, 40.3], [-11.04, 0.18, 39.99], [-11.04, 6.18, 39.95], [-11.04, 3.82, 39.44], [-11.04, 9.72, 39.43], [-9.04, 2.41, 37.98], [-9.04, 8.34, 37.99], [-9.04, 0.05, 37.47], [-9.04, 6.04, 37.43], [-11.04, 9.25, 37.13], [-11.04, 3.42, 37.09], [-11.04, 1.05, 36.58], [-11.04, 6.96, 36.57], [-9.04, 11.48, 35.12], [-9.04, 5.57, 35.13], [-9.04, 9.12, 34.61], [-9.04, 3.28, 34.57], [-11.04, 6.49, 34.26], [-11.04, 0.65, 34.22], [-11.04, 10.12, 33.71], [-11.04, 4.19, 33.7], [-9.06, 8.73, 32.23], [-9.06, 2.78, 32.29], [-9.04, 6.38, 31.83], [-9.07, 0.51, 31.71], [-11.05, 3.73, 31.39], [-11.04, 9.78, 31.36], [-11.06, 7.42, 30.89], [-11.05, 1.42, 30.78], [-9.07, 6.17, 29.47], [-9.05, 0.03, 29.36], [-9.03, 3.67, 28.92], [-9.05, 9.58, 28.74], [-11.04, 0.91, 28.5], [-11.05, 7.12, 28.58], [-11.03, 4.77, 28.39], [-11.04, 10.49, 27.96], [-1.03, 10.48, 46.03], [-1.03, 4.77, 46.57], [-1.03, 8.17, 46.02], [-1.04, 2.53, 45.94], [-3.04, 5.7, 45.8], [-3.03, 11.65, 45.75], [-3.03, 9.09, 45.07], [-3.04, 3.4, 45.17], [-1.03, 7.88, 43.68], [-1.03, 2.06, 43.71], [-1.03, 5.52, 43.2], [-1.04, 11.56, 43.14], [-3.04, 2.96, 42.81], [-3.03, 8.93, 42.73], [-3.03, 6.58, 42.32], [-3.04, 0.67, 42.29], [-1.03, 5.17, 40.85], [-1.03, 11.11, 40.86], [-1.03, 2.81, 40.34], [-1.03, 8.81, 40.3], [-3.03, 0.18, 39.99], [-3.04, 6.18, 39.95], [-3.04, 3.82, 39.44], [-3.04, 9.72, 39.43], [-1.03, 2.41, 37.98], [-1.03, 8.34, 37.99], [-1.03, 0.05, 37.47], [-1.03, 6.04, 37.43], [-3.03, 9.25, 37.13], [-3.04, 3.42, 37.09], [-3.04, 1.05, 36.58], [-3.04, 6.96, 36.57], [-1.03, 11.48, 35.12], [-1.03, 5.57, 35.13], [-1.03, 9.12, 34.61], [-1.03, 3.28, 34.57], [-3.03, 6.49, 34.26], [-3.04, 0.65, 34.22], [-3.04, 10.12, 33.71], [-3.04, 4.19, 33.7], [-1.04, 8.73, 32.24], [-1.03, 2.78, 32.29], [-1.03, 6.38, 31.84], [-1.02, 0.51, 31.69], [-3.03, 3.72, 31.41], [-3.03, 9.78, 31.37], [-3.02, 7.41, 30.89], [-3.02, 1.4, 30.83], [-1.03, 6.1, 29.5], [-1.02, 0.04, 29.34], [-1.05, 3.72, 28.91], [-1.03, 9.57, 28.74], [-3.04, 0.87, 28.55], [-3.03, 7.12, 28.58], [-3.08, 4.81, 28.48], [-3.04, 10.45, 28.01], [-5.03, 10.48, 46.03], [-5.04, 4.77, 46.57], [-5.03, 8.17, 46.02], [-5.04, 2.53, 45.94], [-7.04, 5.7, 45.8], [-7.03, 11.65, 45.75], [-7.04, 9.09, 45.07], [-7.04, 3.4, 45.17], [-5.03, 7.88, 43.68], [-5.04, 2.06, 43.71], [-5.03, 5.52, 43.2], [-5.04, 11.56, 43.14], [-7.04, 2.96, 42.81], [-7.03, 8.93, 42.73], [-7.04, 6.58, 42.32], [-7.04, 0.67, 42.29], [-5.04, 5.17, 40.85], [-5.04, 11.11, 40.86], [-5.04, 2.81, 40.34], [-5.04, 8.81, 40.3], [-7.04, 0.18, 39.99], [-7.04, 6.18, 39.95], [-7.04, 3.82, 39.44], [-7.04, 9.72, 39.43], [-5.04, 2.41, 37.98], [-5.04, 8.34, 37.99], [-5.04, 0.05, 37.47], [-5.04, 6.04, 37.43], [-7.04, 9.25, 37.13], [-7.04, 3.42, 37.09], [-7.04, 1.05, 36.58], [-7.04, 6.96, 36.57], [-5.04, 11.48, 35.12], [-5.04, 5.57, 35.13], [-5.04, 9.12, 34.61], [-5.04, 3.28, 34.57], [-7.04, 6.49, 34.26], [-7.04, 0.65, 34.22], [-7.04, 10.12, 33.71], [-7.04, 4.19, 33.7], [-5.05, 8.72, 32.24], [-5.03, 2.77, 32.3], [-5.03, 6.38, 31.84], [-5.02, 0.5, 31.73], [-7.04, 3.7, 31.42], [-7.04, 9.76, 31.37], [-7.05, 7.41, 30.87], [-7.04, 1.39, 30.88], [-5.04, 6.19, 29.48], [-5.03, 0.01, 29.41], [-5.05, 3.65, 28.99], [-5.04, 9.55, 28.78], [-7.03, 0.88, 28.61], [-7.04, 7.1, 28.55], [-7.03, 4.79, 28.55], [-7.03, 10.45, 28.02]], "relaxed_positions_A": [[-1.45, 7.34, 7.19], [-4.56, 10.41, 7.27], [-2.6, 6.43, 9.21], [-3.41, 11.36, 9.28], [-6.04, 8.82, 8.69], [-4.58, 1.6, 10.29], [-1.42, 4.35, 10.32], [-1.49, 10.21, 10.51], [-4.52, 7.56, 10.52], [-6.01, 0.03, 11.93], [-6.0, 5.9, 11.92], [-2.99, 2.97, 11.92], [-1.57, 7.49, 13.33], [-4.42, 10.27, 13.35], [-4.59, 4.35, 13.49], [-1.43, 1.57, 13.51], [-3.0, 5.92, 14.92], [-3.0, 0.0, 14.92], [-6.01, 8.88, 14.92], [-4.57, 1.57, 16.33], [-1.41, 4.35, 16.36], [-1.59, 10.27, 16.49], [-4.44, 7.49, 16.51], [-6.01, 0.0, 17.92], [-6.01, 5.92, 17.92], [-3.0, 2.96, 17.92], [-1.57, 7.49, 19.34], [-4.42, 10.27, 19.36], [-4.59, 4.35, 19.49], [-1.43, 1.57, 19.51], [-3.02, 5.97, 20.92], [-3.01, 11.82, 20.93], [-6.0, 8.87, 20.92], [-4.41, 1.62, 22.43], [-1.5, 4.33, 22.34], [-1.61, 10.23, 22.53], [-4.44, 7.53, 22.58], [-6.4, 0.47, 23.57], [-5.55, 5.38, 23.55], [-2.9, 3.01, 24.19], [-4.49, 4.44, 25.64], [-1.3, 1.55, 25.6], [-7.46, 7.34, 7.19], [-10.57, 10.41, 7.27], [-8.61, 6.43, 9.21], [-9.42, 11.36, 9.28], [-0.04, 8.82, 8.69], [-10.58, 1.6, 10.29], [-7.42, 4.35, 10.32], [-7.5, 10.21, 10.51], [-10.53, 7.56, 10.52], [-0.0, 0.03, 11.93], [-12.01, 5.9, 11.92], [-9.0, 2.97, 11.92], [-7.58, 7.49, 13.33], [-10.42, 10.27, 13.35], [-10.6, 4.35, 13.49], [-7.44, 1.57, 13.51], [-9.01, 5.92, 14.92], [-9.01, 0.0, 14.92], [0.0, 8.88, 14.92], [-10.58, 1.57, 16.33], [-7.42, 4.35, 16.36], [-7.6, 10.27, 16.49], [-10.44, 7.49, 16.51], [0.0, 0.0, 17.92], [0.0, 5.92, 17.92], [-9.01, 2.96, 17.92], [-7.58, 7.49, 19.34], [-10.42, 10.27, 19.36], [-10.6, 4.35, 19.49], [-7.44, 1.57, 19.51], [-9.03, 5.97, 20.92], [-9.02, 11.83, 20.93], [-0.0, 8.88, 20.92], [-10.53, 1.67, 22.26], [-7.54, 4.32, 22.32], [-7.6, 10.24, 22.51], [-10.43, 7.56, 22.56], [-0.33, 0.41, 23.56], [-11.6, 5.48, 23.6], [-9.11, 3.08, 24.1], [-10.37, 4.73, 25.67], [-7.86, 1.32, 25.45], [-9.04, 10.47, 46.05], [-9.04, 4.76, 46.6], [-9.04, 8.16, 46.04], [-9.04, 2.52, 45.96], [-11.05, 5.69, 45.82], [-11.04, 11.64, 45.77], [-11.04, 9.08, 45.1], [-11.04, 3.39, 45.19], [-9.04, 7.87, 43.71], [-9.04, 2.05, 43.74], [-9.03, 5.51, 43.23], [-9.04, 11.55, 43.17], [-11.04, 2.95, 42.83], [-11.04, 8.92, 42.76], [-11.04, 6.57, 42.35], [-11.04, 0.66, 42.31], [-9.04, 5.16, 40.87], [-9.04, 11.1, 40.88], [-9.04, 2.8, 40.36], [-9.04, 8.8, 40.32], [-11.04, 0.17, 40.02], [-11.04, 6.17, 39.98], [-11.04, 3.81, 39.47], [-11.04, 9.71, 39.46], [-9.04, 2.4, 38.01], [-9.04, 8.33, 38.02], [-9.04, 0.04, 37.5], [-9.04, 6.03, 37.46], [-11.04, 9.24, 37.15], [-11.04, 3.4, 37.11], [-11.04, 1.04, 36.6], [-11.04, 6.95, 36.59], [-9.04, 11.47, 35.14], [-9.04, 5.56, 35.16], [-9.04, 9.11, 34.64], [-9.04, 3.27, 34.6], [-11.04, 6.48, 34.29], [-11.04, 0.64, 34.25], [-11.04, 10.11, 33.74], [-11.04, 4.18, 33.73], [-9.05, 8.7, 32.24], [-9.05, 2.77, 32.3], [-9.04, 6.35, 31.82], [-9.06, 0.48, 31.75], [-11.04, 3.72, 31.42], [-11.04, 9.76, 31.36], [-11.05, 7.41, 30.86], [-11.05, 1.39, 30.82], [-9.06, 6.13, 29.44], [-9.05, 0.02, 29.38], [-9.03, 3.63, 28.87], [-9.04, 9.58, 28.74], [-11.04, 0.91, 28.56], [-11.05, 7.09, 28.54], [-11.06, 4.76, 28.38], [-11.04, 10.49, 27.94], [-1.03, 10.47, 46.05], [-1.03, 4.76, 46.6], [-1.03, 8.16, 46.04], [-1.03, 2.52, 45.96], [-3.04, 5.69, 45.82], [-3.03, 11.64, 45.77], [-3.03, 9.08, 45.1], [-3.03, 3.39, 45.19], [-1.03, 7.87, 43.71], [-1.03, 2.05, 43.74], [-1.02, 5.51, 43.23], [-1.04, 11.55, 43.17], [-3.04, 2.95, 42.83], [-3.03, 8.92, 42.76], [-3.03, 6.57, 42.35], [-3.03, 0.66, 42.31], [-1.03, 5.16, 40.87], [-1.03, 11.1, 40.88], [-1.03, 2.8, 40.36], [-1.03, 8.8, 40.32], [-3.03, 0.17, 40.02], [-3.03, 6.17, 39.98], [-3.03, 3.81, 39.47], [-3.03, 9.71, 39.46], [-1.03, 2.4, 38.01], [-1.03, 8.33, 38.02], [-1.03, 0.04, 37.5], [-1.03, 6.03, 37.46], [-3.03, 9.24, 37.15], [-3.03, 3.4, 37.11], [-3.03, 1.04, 36.6], [-3.03, 6.95, 36.59], [-1.03, 11.47, 35.14], [-1.03, 5.56, 35.16], [-1.03, 9.11, 34.64], [-1.03, 3.27, 34.6], [-3.03, 6.48, 34.29], [-3.03, 0.64, 34.25], [-3.03, 10.11, 33.74], [-3.03, 4.18, 33.73], [-1.03, 8.7, 32.25], [-1.03, 2.77, 32.3], [-1.03, 6.36, 31.83], [-1.02, 0.48, 31.73], [-3.03, 3.71, 31.43], [-3.03, 9.76, 31.38], [-3.02, 7.41, 30.86], [-3.02, 1.38, 30.86], [-1.04, 6.1, 29.45], [-1.02, 0.03, 29.36], [-1.06, 3.69, 28.86], [-1.03, 9.57, 28.75], [-3.03, 0.88, 28.6], [-3.04, 7.1, 28.54], [-3.09, 4.79, 28.45], [-3.04, 10.46, 27.99], [-5.03, 10.47, 46.05], [-5.04, 4.76, 46.6], [-5.03, 8.16, 46.04], [-5.04, 2.52, 45.96], [-7.04, 5.69, 45.82], [-7.03, 11.64, 45.77], [-7.04, 9.08, 45.1], [-7.04, 3.39, 45.19], [-5.03, 7.87, 43.71], [-5.04, 2.05, 43.74], [-5.03, 5.51, 43.23], [-5.04, 11.55, 43.17], [-7.04, 2.95, 42.83], [-7.03, 8.92, 42.76], [-7.04, 6.57, 42.35], [-7.04, 0.66, 42.31], [-5.04, 5.16, 40.87], [-5.04, 11.1, 40.88], [-5.04, 2.8, 40.36], [-5.04, 8.8, 40.32], [-7.04, 0.17, 40.02], [-7.04, 6.17, 39.98], [-7.04, 3.81, 39.47], [-7.04, 9.71, 39.46], [-5.04, 2.4, 38.01], [-5.04, 8.33, 38.02], [-5.04, 0.04, 37.5], [-5.04, 6.03, 37.46], [-7.04, 9.24, 37.15], [-7.04, 3.4, 37.11], [-7.04, 1.04, 36.6], [-7.04, 6.95, 36.59], [-5.04, 11.47, 35.14], [-5.04, 5.56, 35.16], [-5.04, 9.11, 34.64], [-5.04, 3.27, 34.6], [-7.04, 6.48, 34.29], [-7.04, 0.64, 34.25], [-7.04, 10.11, 33.74], [-7.04, 4.18, 33.73], [-5.04, 8.69, 32.25], [-5.03, 2.77, 32.31], [-5.04, 6.36, 31.83], [-5.02, 0.47, 31.77], [-7.04, 3.7, 31.45], [-7.04, 9.74, 31.37], [-7.06, 7.4, 30.84], [-7.04, 1.37, 30.9], [-5.05, 6.16, 29.47], [-5.03, 0.01, 29.41], [-5.05, 3.61, 28.93], [-5.03, 9.55, 28.79], [-7.03, 0.89, 28.64], [-7.04, 7.07, 28.5], [-7.04, 4.77, 28.53], [-7.02, 10.46, 27.99]], "largest_force_eV_per_A": 0.059}, "notes_on_the_results": {"warnings": ["ZnAl₂Te₄'s bare levels, and so the dipole, are those of its partly filled plane, and may be far from a real surface's. So may the line-up, where the crystals hardly bond."]}, "run_times": ["structure search with the learned potential PET-MAD and D3 (252 atoms): 403 s on 16 vCPUs (AMD EPYC).", "r²SCAN+rVV10 potentials and edges of a bulk crystal in our DFT code, 2 runs (7 to 8 atoms): 4 to 11 s each on 16 vCPUs (AMD EPYC, Intel Xeon).", "HSE06 band edges of a bulk crystal in our DFT code, 2 runs (7 to 8 atoms): 9 s each on 16 vCPUs (AMD EPYC).", "r²SCAN+rVV10 relaxation of a slab in our DFT code, 3 runs (84 to 252 atoms): 135 to 1,529 s each on 16 vCPUs (Intel Xeon).", "r²SCAN+rVV10 single point of a slab in our DFT code, 3 runs (84 to 252 atoms): 94 to 1,030 s each on 16 vCPUs (Intel Xeon)."]}